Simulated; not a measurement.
{"material": "F-43m AlAs(110) on P-3m1 SrZn₂As₂(10-11)", "family": "junctions of semiconductors and insulators", "design": {"substrate": "SrZn2As2", "film": "AlAs", "fit": 1}, "method": "One abrupt interface between two stoichiometric slabs in vacuum, at 0 K, with the film strained to the substrate. Indices are on the axes of each space group's standard setting. Each crystal was relaxed beforehand in r²SCAN+rVV10 in VASP. The learned potential PET-MAD ranked its faces and endings, and with D3 chose the arrangement, and but for magnetic metals and some other magnets set the film's thinning and inner displacements and each slab's far face, which DFT holds as they are. r²SCAN+rVV10 in our DFT code (PAW, 480 eV, dipole correction) relaxed up to 6 Å on each side of the interface, and the same atoms of each slab alone, for up to three pairs of endings. The values are those of the pair with the highest work of separation less the cost of its two cuts, which is the potential's less what the bare slabs gain in DFT. Band edges are those of the unstrained bulk crystals in HSE06, plus any spin–orbit shift from r²SCAN in VASP, lined up by the atoms' potentials in each slab's middle, and followed to the interface along any field there.", "check_against_measurements": {"summary": "The valence offsets were compared with published measurements on 103 pairs, whatever face was measured, and the conduction offsets on 40, many of them derived from measured gaps. They were 0.91 and 0.93 eV off (root mean square). Half of the valence offsets were within 0.38 eV, but 19 missed by over 1 eV, and the worst by 3.9 eV. Sorted afterwards, those with a face that is said to be made neutral by a partly filled plane, or with a warning of a field, did no better than predicting no change, and those with a gap of over 6 eV were about 1.2 eV off. The work and the dipole are unchecked. About a fifth of the library was added after this comparison: most of its magnets, ordered alloys and semimetals, every crystal of over 24 atoms, and those with Pr, Nd or a noble gas.", "properties": {"valence offset": {"bar": "missed, with a mean error in a change of 0.92 eV, against a bar of 0.35 and 1.76 for predicting no change", "least_change_taken_as_resolved": "0.95 eV"}, "conduction offset": {"bar": "missed, with a mean error in a change of 0.70 eV, against a bar of 0.35 and 1.42 for predicting no change", "least_change_taken_as_resolved": "0.95 eV"}}}, "known_limit": "Our DFT code often warns that a k-mesh, which is shifted off Γ, lacks the crystal's symmetry. For 107 bulk crystals with that warning, the HSE06 gaps were within 0.1 eV of VASP's. Its effect on the slabs is untested.", "warnings": ["Nothing tests how far the two crystals would react in time, or whether this interface could be grown. Other faces, endings or oxygen contents can give very different values."], "substrate": {"formula": "SrZn2As2", "space_group": "P-3m1", "lattice_lengths_A": [4.202, 4.202, 7.247], "face": "(10-11)", "cells_in_the_ending": 1, "outer_planes_before_relaxing": "Zn, SrAs at 0.9 Å, As at 1.2 Å, Zn at 1.9 Å", "on_the_relaxed_bare_face": "each element's outermost atom lies at a depth of 0.0 Å for Zn, 0.1 Å for As and 0.3 Å for Sr", "hse06_gap_eV": 1.09, "r2scan_rvv10_gap_without_spin_orbit_coupling_eV": 0.73, "spin_orbit_coupling_included": true, "bare_ionisation_energy_eV": 3.84, "bare_electron_affinity_eV": 2.75}, "film": {"formula": "AlAs", "space_group": "F-43m", "lattice_lengths_A": [5.667, 5.667, 5.667], "face": "(110)", "cells_in_the_ending": 1, "outer_planes_before_relaxing": "AlAs, AlAs at 2.0 Å", "on_the_relaxed_bare_face": "each element's outermost atom lies at a depth of 0.0 Å for As and 0.7 Å for Al", "note": "The lattice lengths are the unstrained crystal's, and the bare levels the strained film's.", "hse06_gap_eV": 1.98, "r2scan_rvv10_gap_without_spin_orbit_coupling_eV": 1.76, "spin_orbit_coupling_included": true, "bare_ionisation_energy_eV": 5.78, "bare_electron_affinity_eV": 3.8}, "fit": "3 cells of AlAs(110) on 2 of SrZn₂As₂(10-11), with [1-10] along [1-210], in 68.2 Å² and 124 atoms; the film is strained by +4.9% and −4.6% in the plane and +0.5% along its normal", "values": {"valence_offset_eV": -0.75, "conduction_offset_eV": 0.14, "work_of_separation_J_per_m2": 0.51, "shortest_distance_across_A": 2.48, "interface_dipole_eV": 1.19, "alignment": "between types I and II, as the two conduction edges are nearly level"}, "standard_errors": {}, "definitions": {"valence_offset_eV": "The film's valence edge less the substrate's.", "conduction_offset_eV": "The film's conduction edge less the substrate's.", "work_of_separation_J_per_m2": "The energy to part the interface into two relaxed slabs, with the film still strained.", "shortest_distance_across_A": "The shortest distance between an atom of the substrate and one of the film.", "interface_dipole_eV": "How far joining raises the film's levels against the substrate's, from where a common vacuum level puts them."}, "search": ["the learned potential PET-MAD, with D3's dispersion, relaxed 32 placings, and has a work of separation of 0.53 J/m² for this one", "SrZn₂As₂ ends, before relaxing and in one cell of its face, in Zn, SrAs at 0.9 Å, As at 1.2 Å, Zn at 1.9 Å", "AlAs ends, before relaxing and in one cell of its face, in AlAs, AlAs at 2.0 Å"], "other_endings": [], "bonding": "shortest distance across 2.48 Å (As–Zn, the film's atom first); contacts within 1.17 times their covalent radii and 0.7 Å of both atoms' shortest: As–Zn 1.5 per nm² at 2.48 Å, Al–As 2.9 per nm² at 2.71–2.73 Å, As–Sr 2.9 per nm² at 3.05–3.26 Å", "structure": {"cell_A": [[4.202, 0.0, 0.0], [0.0, 16.219, 0.0], [0.0, 0.0, 53.76]], "symbols": "Zn As Sr As Zn Zn As Sr As Zn Zn As Sr As Zn Zn As Sr As Zn Zn As Sr As Zn Zn As Sr As Zn Zn As Sr As Zn Zn As Sr As Zn Zn As Sr As Zn Zn As Sr As Zn Zn As Sr As Zn Zn As Sr As Zn Zn As Sr As Zn Zn As Sr As Zn Al As Al As Al As Al As Al As Al As Al As Al As Al As Al As Al As Al As Al As Al As Al As Al As Al As Al As Al As Al As Al As Al As Al As Al As Al As Al As Al As", "substrate_atoms": 70, "positions_from_the_learned_potential_A": [[4.2, 2.88, 7.27], [2.1, 4.11, 7.43], [4.19, 6.38, 7.61], [4.19, 0.54, 7.81], [2.1, 1.65, 8.73], [2.1, 4.52, 9.94], [4.2, 5.74, 10.68], [2.1, 8.04, 10.91], [2.1, 2.23, 11.15], [0.0, 3.44, 11.86], [4.2, 6.19, 13.19], [2.1, 7.38, 13.96], [2.1, 1.58, 14.16], [4.2, 3.88, 14.36], [2.1, 5.07, 15.12], [2.1, 7.83, 16.45], [2.1, 0.91, 17.21], [0.0, 3.21, 17.41], [2.1, 5.51, 17.61], [0.0, 6.7, 18.37], [2.1, 1.35, 19.7], [0.0, 2.54, 20.46], [2.1, 4.84, 20.66], [4.2, 7.15, 20.86], [0.0, 0.23, 21.62], [4.2, 2.98, 22.95], [2.13, 4.15, 23.62], [0.07, 6.51, 23.83], [4.09, 0.69, 24.19], [1.98, 1.91, 24.83], [2.16, 4.83, 25.98], [0.14, 5.92, 26.81], [4.01, 0.04, 27.36], [1.9, 2.47, 27.42], [4.02, 3.68, 27.52], [2.1, 10.99, 7.27], [4.2, 12.22, 7.43], [2.09, 14.49, 7.61], [2.09, 8.65, 7.81], [4.2, 9.76, 8.73], [0.0, 12.63, 9.94], [2.1, 13.84, 10.68], [4.2, 16.14, 10.91], [4.2, 10.34, 11.15], [2.1, 11.54, 11.86], [2.1, 14.3, 13.19], [0.0, 15.49, 13.96], [0.0, 9.69, 14.16], [2.1, 11.99, 14.36], [0.0, 13.18, 15.12], [4.2, 15.94, 16.45], [0.0, 9.02, 17.21], [2.1, 11.32, 17.41], [4.2, 13.62, 17.61], [2.1, 14.81, 18.37], [4.2, 9.46, 19.7], [2.1, 10.65, 20.46], [-0.0, 12.95, 20.66], [2.1, 15.26, 20.86], [2.1, 8.33, 21.62], [2.1, 11.09, 22.95], [4.14, 12.33, 23.77], [2.01, 14.58, 24.04], [2.22, 8.78, 24.07], [0.15, 9.96, 24.81], [4.16, 12.68, 26.33], [1.86, 13.93, 27.33], [2.3, 8.09, 27.22], [0.26, 10.32, 27.25], [2.38, 11.41, 28.03], [1.21, 13.06, 45.83], [3.31, 1.15, 46.49], [3.32, 16.19, 44.34], [1.22, 14.87, 44.22], [1.21, 13.46, 42.2], [3.32, 1.32, 42.25], [3.31, 16.18, 40.2], [1.21, 14.86, 40.2], [1.21, 13.48, 38.19], [3.31, 1.35, 38.19], [3.31, 16.18, 36.17], [1.21, 14.86, 36.17], [1.22, 13.5, 34.14], [3.31, 1.37, 34.18], [3.38, 16.12, 32.24], [1.26, 14.83, 32.09], [1.31, 13.49, 29.97], [3.5, 1.06, 30.16], [1.21, 2.24, 45.83], [3.31, 6.56, 46.49], [3.32, 5.38, 44.34], [1.22, 4.05, 44.22], [1.21, 2.65, 42.2], [3.32, 6.72, 42.25], [3.31, 5.37, 40.2], [1.21, 4.05, 40.2], [1.21, 2.67, 38.19], [3.31, 6.75, 38.19], [3.31, 5.37, 36.17], [1.21, 4.05, 36.17], [1.2, 2.69, 34.11], [3.32, 6.7, 34.11], [3.26, 5.34, 32.03], [1.19, 4.0, 31.97], [1.42, 2.32, 30.11], [3.07, 6.76, 30.02], [1.21, 7.65, 45.83], [3.31, 11.96, 46.49], [3.32, 10.79, 44.34], [1.22, 9.46, 44.22], [1.21, 8.06, 42.2], [3.32, 12.13, 42.25], [3.31, 10.78, 40.2], [1.21, 9.46, 40.2], [1.21, 8.07, 38.19], [3.31, 12.16, 38.19], [3.31, 10.78, 36.17], [1.21, 9.46, 36.17], [1.22, 8.05, 34.19], [3.31, 12.2, 34.21], [3.28, 10.89, 32.18], [1.16, 9.59, 32.28], [0.97, 7.8, 30.76], [3.34, 12.19, 30.16]], "relaxed_positions_A": [[4.2, 2.88, 7.27], [2.1, 4.11, 7.43], [4.19, 6.38, 7.61], [4.19, 0.54, 7.81], [2.1, 1.65, 8.73], [2.1, 4.52, 9.94], [4.2, 5.74, 10.68], [2.1, 8.04, 10.91], [2.1, 2.23, 11.15], [0.0, 3.44, 11.86], [4.2, 6.19, 13.19], [2.1, 7.38, 13.96], [2.1, 1.58, 14.16], [4.2, 3.88, 14.36], [2.1, 5.07, 15.12], [2.1, 7.83, 16.45], [2.1, 0.91, 17.21], [0.0, 3.21, 17.41], [2.1, 5.51, 17.61], [0.0, 6.7, 18.37], [2.1, 1.35, 19.7], [0.0, 2.54, 20.46], [2.1, 4.84, 20.66], [4.2, 7.15, 20.86], [0.0, 0.23, 21.62], [4.2, 2.98, 22.95], [2.13, 4.15, 23.63], [0.06, 6.52, 23.82], [4.1, 0.68, 24.19], [1.98, 1.9, 24.83], [2.15, 4.85, 25.99], [0.12, 5.93, 26.81], [4.01, 0.06, 27.34], [1.91, 2.48, 27.44], [4.03, 3.7, 27.49], [2.1, 10.99, 7.27], [4.2, 12.22, 7.43], [2.09, 14.49, 7.61], [2.09, 8.65, 7.81], [4.2, 9.76, 8.73], [0.0, 12.63, 9.94], [2.1, 13.84, 10.68], [4.2, 16.14, 10.91], [4.2, 10.34, 11.15], [2.1, 11.54, 11.86], [2.1, 14.3, 13.19], [0.0, 15.49, 13.96], [0.0, 9.69, 14.16], [2.1, 11.99, 14.36], [0.0, 13.18, 15.12], [4.2, 15.94, 16.45], [0.0, 9.02, 17.21], [2.1, 11.32, 17.41], [4.2, 13.62, 17.61], [2.1, 14.81, 18.37], [4.2, 9.46, 19.7], [2.1, 10.65, 20.46], [0.0, 12.95, 20.66], [2.1, 15.26, 20.86], [2.1, 8.33, 21.62], [2.1, 11.09, 22.95], [4.15, 12.32, 23.78], [2.02, 14.58, 24.03], [2.22, 8.78, 24.06], [0.15, 9.94, 24.82], [4.13, 12.71, 26.33], [1.85, 13.94, 27.34], [2.29, 8.12, 27.18], [0.25, 10.34, 27.26], [2.37, 11.41, 28.02], [1.21, 13.06, 45.85], [3.31, 1.16, 46.51], [3.32, 16.2, 44.36], [1.22, 14.87, 44.24], [1.22, 13.47, 42.22], [3.32, 1.32, 42.26], [3.32, 16.19, 40.22], [1.22, 14.87, 40.22], [1.22, 13.48, 38.21], [3.32, 1.35, 38.21], [3.32, 16.19, 36.19], [1.22, 14.87, 36.19], [1.23, 13.49, 34.15], [3.31, 1.37, 34.2], [3.39, 16.12, 32.25], [1.27, 14.82, 32.11], [1.3, 13.5, 29.98], [3.52, 1.06, 30.18], [1.21, 2.25, 45.85], [3.31, 6.56, 46.51], [3.32, 5.38, 44.36], [1.22, 4.06, 44.24], [1.22, 2.66, 42.22], [3.32, 6.73, 42.26], [3.32, 5.37, 40.22], [1.22, 4.05, 40.22], [1.22, 2.67, 38.21], [3.32, 6.76, 38.21], [3.32, 5.37, 36.19], [1.22, 4.05, 36.19], [1.21, 2.69, 34.12], [3.32, 6.71, 34.12], [3.26, 5.34, 32.05], [1.19, 3.99, 31.97], [1.43, 2.31, 30.1], [3.09, 6.73, 30.02], [1.21, 7.65, 45.85], [3.31, 11.97, 46.51], [3.32, 10.79, 44.36], [1.22, 9.46, 44.24], [1.22, 8.06, 42.22], [3.32, 12.13, 42.26], [3.32, 10.78, 40.22], [1.22, 9.46, 40.22], [1.22, 8.08, 38.21], [3.32, 12.16, 38.21], [3.32, 10.78, 36.19], [1.22, 9.46, 36.19], [1.22, 8.05, 34.2], [3.32, 12.2, 34.22], [3.28, 10.89, 32.18], [1.17, 9.58, 32.27], [0.99, 7.79, 30.72], [3.34, 12.2, 30.16]], "largest_force_eV_per_A": 0.026}, "run_times": ["structure search with the learned potential PET-MAD and D3 (124 atoms): 215 s on 16 vCPUs (AMD EPYC).", "r²SCAN+rVV10 potentials and edges of a bulk crystal in our DFT code, 2 runs (2 to 5 atoms): 4 to 5 s each on 16 vCPUs (AMD EPYC).", "HSE06 band edges of a bulk crystal in our DFT code, 2 runs (2 to 5 atoms): 6 to 7 s each on 16 vCPUs (AMD EPYC).", "r²SCAN+rVV10 relaxation of a slab in our DFT code, 3 runs (54 to 124 atoms): 71 to 573 s each on 16 vCPUs (Intel Xeon).", "r²SCAN+rVV10 single point of a slab in our DFT code, 3 runs (54 to 124 atoms): 51 to 217 s each on 16 vCPUs (AMD EPYC, Intel Xeon)."]}